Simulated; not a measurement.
{"material": "Cmcm Sr₃Sn₂O₇(100) on P4/nmm PrOBr(001)", "family": "junctions of semiconductors and insulators", "design": {"substrate": "PrOBr", "film": "Sr3Sn2O7", "fit": 1}, "method": "One abrupt interface between two stoichiometric slabs in vacuum, at 0 K, with the film strained to the substrate. Indices are on the axes of each space group's standard setting. Each crystal was relaxed beforehand in r²SCAN+rVV10 in VASP. The learned potential PET-MAD ranked its faces and endings, and with D3 chose the arrangement, and but for magnetic metals and some other magnets set the film's thinning and inner displacements and each slab's far face, which DFT holds as they are. r²SCAN+rVV10 in our DFT code (PAW, 480 eV, dipole correction) relaxed up to 6 Å on each side of the interface, and the same atoms of each slab alone, for up to three pairs of endings. The values are those of the pair with the highest work of separation less the cost of its two cuts, which is the potential's less what the bare slabs gain in DFT. Band edges are those of the unstrained bulk crystals in HSE06, plus any spin–orbit shift from r²SCAN in VASP, lined up by the atoms' potentials in each slab's middle, and followed to the interface along any field there.", "check_against_measurements": {"summary": "The valence offsets were compared with published measurements on 103 pairs, whatever face was measured, and the conduction offsets on 40, many of them derived from measured gaps. They were 0.91 and 0.93 eV off (root mean square). Half of the valence offsets were within 0.38 eV, but 19 missed by over 1 eV, and the worst by 3.9 eV. Sorted afterwards, those with a face that is said to be made neutral by a partly filled plane, or with a warning of a field, did no better than predicting no change, and those with a gap of over 6 eV were about 1.2 eV off. The work and the dipole are unchecked. About a fifth of the library was added after this comparison: most of its magnets, ordered alloys and semimetals, every crystal of over 24 atoms, and those with Pr, Nd or a noble gas.", "properties": {"valence offset": {"bar": "missed, with a mean error in a change of 0.92 eV, against a bar of 0.35 and 1.76 for predicting no change", "least_change_taken_as_resolved": "0.95 eV"}, "conduction offset": {"bar": "missed, with a mean error in a change of 0.70 eV, against a bar of 0.35 and 1.42 for predicting no change", "least_change_taken_as_resolved": "0.95 eV"}}}, "known_limit": "Our DFT code often warns that a k-mesh, which is shifted off Γ, lacks the crystal's symmetry. For 107 bulk crystals with that warning, the HSE06 gaps were within 0.1 eV of VASP's. Its effect on the slabs is untested.", "warnings": ["The 4f electrons of Pr are held in the core, as for a trivalent atom, by pslibrary's PAW files with an added f projector that was set by agreement with VASP.", "In real PrOBr, 4f levels can lie inside this gap, which may then be narrower by over 1 eV, with a higher valence edge, and neither code has them.", "Nothing tests how far the two crystals would react in time, or whether this interface could be grown. Other faces, endings or oxygen contents can give very different values."], "substrate": {"formula": "PrOBr", "space_group": "P4/nmm", "lattice_lengths_A": [4.102, 4.102, 7.367], "face": "(001)", "cells_in_the_ending": 1, "outer_planes_before_relaxing": "Br, Pr at 1.5 Å, O₂ at 2.7 Å", "on_the_relaxed_bare_face": "each element's outermost atom lies at a depth of 0.0 Å for Br, 1.6 Å for Pr and 2.8 Å for O", "hse06_gap_eV": 5.38, "r2scan_rvv10_gap_without_spin_orbit_coupling_eV": 4.8, "spin_orbit_coupling_included": true, "bare_ionisation_energy_eV": 7.69, "bare_electron_affinity_eV": 2.32}, "film": {"formula": "Sr3Sn2O7", "space_group": "Cmcm", "lattice_lengths_A": [20.533, 5.791, 5.709], "face": "(100)", "cells_in_the_ending": 1, "outer_planes_before_relaxing": "Sr₂O₂, Sn₂O₂ at 1.9 Å, O₂ at 2.3 Å", "on_the_relaxed_bare_face": "each element's outermost atom lies at a depth of 0.0 Å for O, 0.2 Å for Sr and 2.0 Å for Sn", "note": "The lattice lengths are the unstrained crystal's, and the bare levels the strained film's.", "hse06_gap_eV": 4.13, "r2scan_rvv10_gap_without_spin_orbit_coupling_eV": 3.16, "spin_orbit_coupling_included": true, "bare_ionisation_energy_eV": 5.4, "bare_electron_affinity_eV": 1.27}, "fit": "1 cell of Sr₃Sn₂O₇(100) on 2 of PrOBr(001), with [010] along [110], in 33.7 Å² and 84 atoms; the film is strained by +1.6% and +0.2% in the plane and −0.4% along its normal", "values": {"valence_offset_eV": 2.18, "conduction_offset_eV": 0.93, "work_of_separation_J_per_m2": 0.39, "shortest_distance_across_A": 3.16, "interface_dipole_eV": -0.12, "alignment": "staggered (type II), with the lower conduction edge in PrOBr and the higher valence edge in Sr₃Sn₂O₇"}, "standard_errors": {}, "definitions": {"valence_offset_eV": "The film's valence edge less the substrate's.", "conduction_offset_eV": "The film's conduction edge less the substrate's.", "work_of_separation_J_per_m2": "The energy to part the interface into two relaxed slabs, with the film still strained.", "shortest_distance_across_A": "The shortest distance between an atom of the substrate and one of the film.", "interface_dipole_eV": "How far joining raises the film's levels against the substrate's, from where a common vacuum level puts them."}, "search": ["the learned potential PET-MAD, with D3's dispersion, relaxed 32 placings, and has a work of separation of 0.52 J/m² for this one", "PrOBr ends, before relaxing and in one cell of its face, in Br, Pr at 1.5 Å, O₂ at 2.7 Å", "Sr₃Sn₂O₇ ends, before relaxing and in one cell of its face, in Sr₂O₂, Sn₂O₂ at 1.9 Å, O₂ at 2.3 Å", "the potential has no spin, and was given La in place of Pr"], "other_endings": [], "bonding": "shortest distance across 3.16 Å (Sr–Br, the film's atom first); contacts within 1.17 times their covalent radii and 0.7 Å of both atoms' shortest: Sr–Br 5.9 per nm² at 3.16–3.17 Å", "structure": {"cell_A": [[4.102, 4.102, 0.0], [-4.102, 4.102, 0.0], [0.0, 0.0, 56.0]], "symbols": "Br Pr O O Pr Br Br Pr O O Pr Br Br Pr O O Pr Br Br Pr O O Pr Br Br Pr O O Pr Br Br Pr O O Pr Br O O Sr Sr O O Sn Sn O O Sr Sr O O O O Sn Sn O O Sr Sr O O O O Sr Sr O O Sn Sn O O Sr Sr O O O O Sn Sn O O Sr Sr O O", "substrate_atoms": 36, "positions_from_the_learned_potential_A": [[-2.05, 4.1, 7.25], [0.0, 2.05, 8.86], [-4.1, 4.1, 10.07], [-2.05, 6.15, 10.07], [-2.05, 4.1, 11.29], [0.0, 2.05, 12.8], [-2.05, 4.1, 14.81], [0.0, 2.05, 16.3], [0.0, 0.0, 17.49], [2.05, 2.05, 17.49], [-2.05, 4.1, 18.67], [0.0, 2.05, 20.17], [-2.05, 4.1, 22.18], [0.0, 2.05, 23.65], [-4.09, 4.1, 24.9], [-2.04, 6.15, 24.89], [-2.04, 4.1, 26.09], [0.02, 2.06, 27.63], [2.05, 4.1, 7.25], [0.0, 6.15, 8.86], [0.01, 4.1, 10.07], [-2.05, 2.05, 10.07], [2.05, 4.1, 11.29], [0.0, 6.15, 12.8], [2.05, 4.1, 14.81], [0.0, 6.15, 16.3], [0.0, 4.1, 17.49], [-2.05, 2.05, 17.49], [2.05, 4.1, 18.67], [0.0, 6.15, 20.17], [2.05, 4.1, 22.18], [0.0, 6.15, 23.65], [0.01, 4.1, 24.89], [-2.04, 2.05, 24.89], [2.06, 4.1, 26.09], [0.0, 6.14, 27.63], [0.14, 2.44, 48.75], [-0.32, 6.04, 48.75], [1.87, 4.17, 48.51], [-2.06, 4.32, 48.51], [-0.1, 0.14, 47.01], [-2.14, 2.19, 46.99], [-0.1, 2.18, 46.76], [-0.09, 6.3, 46.76], [1.96, 2.18, 46.46], [-0.09, 4.24, 46.44], [-2.13, 4.26, 44.74], [1.94, 4.22, 44.74], [0.18, 6.58, 44.75], [-0.37, 1.9, 44.75], [1.96, 2.19, 43.03], [-0.09, 4.24, 43.04], [-0.09, 6.3, 42.74], [-0.09, 2.18, 42.74], [-0.09, 0.14, 42.5], [-2.14, 2.19, 42.51], [-2.09, 4.28, 40.94], [1.91, 4.19, 40.94], [-0.31, 6.07, 40.72], [0.13, 2.41, 40.72], [2.18, 4.46, 38.56], [-2.36, 4.01, 38.56], [-0.14, 2.14, 38.34], [-0.04, 6.33, 38.34], [1.96, 2.19, 36.79], [-0.09, 4.24, 36.78], [1.96, 4.23, 36.54], [-2.14, 4.24, 36.54], [-0.09, 0.14, 36.26], [-2.14, 2.19, 36.25], [-0.02, 6.24, 34.54], [-0.04, 2.12, 34.54], [-1.93, 4.57, 34.54], [1.64, 4.02, 34.54], [-0.12, 8.08, 32.82], [-1.89, 2.21, 32.83], [-2.17, 4.28, 32.52], [1.92, 4.26, 32.52], [1.62, 2.21, 32.32], [-0.12, 4.58, 32.33], [-0.17, 6.52, 30.74], [-0.33, 2.27, 30.73], [-2.3, 3.95, 30.53], [2.24, 4.4, 30.53]], "relaxed_positions_A": [[-2.05, 4.1, 7.25], [0.0, 2.05, 8.86], [-4.1, 4.1, 10.07], [-2.05, 6.15, 10.07], [-2.05, 4.1, 11.29], [0.0, 2.05, 12.8], [-2.05, 4.1, 14.81], [0.0, 2.05, 16.3], [0.0, 0.0, 17.49], [2.05, 2.05, 17.49], [-2.05, 4.1, 18.67], [0.0, 2.05, 20.17], [-2.05, 4.1, 22.18], [0.0, 2.05, 23.67], [-4.1, 4.1, 24.87], [-2.05, 6.15, 24.87], [-2.05, 4.1, 26.05], [0.02, 2.06, 27.57], [2.05, 4.1, 7.25], [0.0, 6.15, 8.86], [0.01, 4.1, 10.07], [-2.05, 2.05, 10.07], [2.05, 4.1, 11.29], [0.0, 6.15, 12.8], [2.05, 4.1, 14.81], [0.0, 6.15, 16.3], [0.0, 4.1, 17.49], [-2.05, 2.05, 17.49], [2.05, 4.1, 18.67], [0.0, 6.15, 20.17], [2.05, 4.1, 22.18], [0.0, 6.16, 23.67], [0.0, 4.1, 24.87], [-2.05, 2.05, 24.87], [2.05, 4.1, 26.05], [-0.01, 6.14, 27.57], [0.14, 2.43, 48.7], [-0.32, 6.03, 48.7], [1.87, 4.16, 48.46], [-2.06, 4.31, 48.46], [-0.1, 0.13, 46.96], [-2.14, 2.19, 46.94], [-0.1, 2.17, 46.71], [-0.09, 6.29, 46.71], [1.96, 2.17, 46.41], [-0.09, 4.23, 46.39], [-2.13, 4.25, 44.69], [1.94, 4.21, 44.69], [0.18, 6.58, 44.7], [-0.37, 1.89, 44.7], [1.96, 2.18, 42.98], [-0.09, 4.23, 42.99], [-0.09, 6.29, 42.69], [-0.09, 2.18, 42.69], [-0.09, 0.13, 42.45], [-2.14, 2.18, 42.46], [-2.09, 4.27, 40.9], [1.91, 4.19, 40.9], [-0.31, 6.06, 40.67], [0.13, 2.41, 40.67], [2.18, 4.46, 38.52], [-2.36, 4.01, 38.51], [-0.14, 2.14, 38.29], [-0.05, 6.33, 38.29], [1.96, 2.18, 36.74], [-0.09, 4.23, 36.73], [1.96, 4.23, 36.5], [-2.14, 4.24, 36.5], [-0.09, 0.13, 36.21], [-2.14, 2.18, 36.2], [-0.03, 6.24, 34.5], [-0.05, 2.12, 34.5], [-1.92, 4.56, 34.49], [1.64, 4.01, 34.49], [-0.11, 8.1, 32.76], [-1.91, 2.2, 32.77], [-2.17, 4.27, 32.47], [1.92, 4.26, 32.47], [1.64, 2.2, 32.26], [-0.11, 4.56, 32.27], [-0.17, 6.51, 30.71], [-0.32, 2.26, 30.71], [-2.3, 3.94, 30.47], [2.25, 4.39, 30.47]], "largest_force_eV_per_A": 0.063}, "run_times": ["structure search with the learned potential PET-MAD and D3 (84 atoms): 179 s on 16 vCPUs (AMD EPYC).", "r²SCAN+rVV10 potentials and edges of a bulk crystal in our DFT code, 2 runs (6 to 24 atoms): 11 s each on 16 vCPUs (AMD EPYC).", "HSE06 band edges of a bulk crystal in our DFT code (6 atoms): 23 s on 16 vCPUs (AMD EPYC).", "HSE06 band edges of a bulk crystal in our DFT code (24 atoms): 8 s on 60 vCPUs (AMD EPYC).", "r²SCAN+rVV10 relaxation of a slab in our DFT code, 3 runs (36 to 84 atoms): 39 to 1,016 s each on 16 vCPUs (AMD EPYC, Intel Xeon).", "r²SCAN+rVV10 single point of a slab in our DFT code, 3 runs (36 to 84 atoms): 13 to 108 s each on 16 vCPUs (AMD EPYC, Intel Xeon)."]}